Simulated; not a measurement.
{"property": "local vibrational modes of a defect", "host": "wurtzite BeO", "formula": "BeO", "defect": "B on a site of Be", "symbol": "B_Be", "charge": "-1", "space_group_of_the_host": "P6_3mc", "series": ["Local modes of an atom on a site of Be in wurtzite BeO", "Local modes of B_Be in wurtzite BeO, by charge", "Local modes of B_Be(-1) across hosts"], "method": "Every value is calculated by DFT, and not measured, in the plane-wave PAW program VASP 6.6.1, and is in the meta-GGA r²SCAN unless it's under another method's name. The cell has 104 sites, on the lattice of r²SCAN in our DFT code, with one mean-value k-point, a cutoff of 500 eV and the PAW files B_GW, Be and O_GW_new. Its charge has a uniform background, and its forces no correction for that. Each run began with a rough one in PBEsol, from neutral atoms, whose mismatch in charge can set off a BRMIX warning there. The form and spin that it starts from were the lowest at this charge in HSE06, in a search of many sites, shapes and spins in our DFT code, on an earlier build, in which this charge is stable for some Fermi levels. That leaves out states whose carrier spreads into the host's bands. Such a search misses a lower form in about 4% of cases. r²SCAN relaxed that start, and moved the light atom (B#1) by ±0.02 Å along three axes. The other force constants began as the perfect supercell's in r²SCAN, with guessed springs for new bonds. Those that a local mode needs were then calculated, by further moves along it, until at least 95% of it lay along calculated moves. That analysis is by our own code. To compare methods, the screened hybrid HSE06 and the GGAs PBEsol and RPBE were each set to relax the defect in that cell, and to move one light atom there along its stiffest axis. All keep that one lattice. Each method's own would change its values. There is no dispersion term, spin–orbit coupling, temperature or zero-point expansion of the lattice.", "lab_check": "For modes of heavier atoms, r²SCAN passed a check against 45 measured lines in semiconductors, with none in an oxide. It found no mode for one. Its harmonic values of the rest were 2.0% off on average and 9% at worst, and its changes between defects in one host were 8% off, with the right sign in 269 of the 270 that were over 3%. HSE06 was about 2% off, and PBEsol and RPBE 3 to 4% too low. Over both H and heavier atoms, 45 isotope shifts were 4.6% off. Most of the measured lines were read in abstracts, reviews and tables, and no mode in a gap of the host's bands was among them.", "known_error": "In 95 defects in oxides, nitrides and other crystals with wide gaps, a cell of about twice this size changed local modes by 0.5% on average and 2.6% at most, but for one that relaxed otherwise. A 2×2×2 k-mesh changed those of about 120 defects by 0.2% on average and 3% at most. Harder PAW files at 950 eV changed 115 defects' modes by 0.5% on average and 7% at most. Moving every atom changed three defects' by at most 0.2%. A mode near a band's edge can count as local in one cell and not in another, and one can be missed if it's weakly localised, above all in a gap, or if it lies mostly on a displaced neighbour. Under 1,000 cm⁻¹ HSE06's values, which come from its forces, are now and then rough. ", "definitions": "A local mode here lies outside the perfect crystal's phonon bands (over 1% above their top, or in a gap and 2.5% clear of them), and has at least 30% of its kinetic energy on the light atoms and their neighbours. The defect's other atoms may have modes of their own, which are given apart, and only where they were calculated and lie over 2% above the bands. The point group is that of the atoms within about 3 Å of the defect, to 0.05 Å. Modes that it makes degenerate are given as one, at their mean, since the cell's shape and its k-points can split them, and can lower the point group too. Wavenumbers are harmonic unless they're called anharmonic, and are for each element's commonest isotope. Whether a mode shows in infrared absorption or Raman scattering isn't calculated. A light atom's force constants and own wavenumbers are with every other atom held, along its three principal axes, and aren't lines of a spectrum. Its quartiles are those of the wavenumbers among which its kinetic energy along that axis is shared once all atoms move. Inside the host's bands these are rough, since they rest mostly on the perfect crystal's force constants, and are no sharp lines. A small v is a vacancy.", "structure_in_r²SCAN": {"shape": "One B lies 0.79 Å from a 4-fold site of Be, with 3 O at 1.53 to 1.56 Å and 2 Be at 1.85 Å. Of the host's other atoms, these have drawn together: Be–Be from 2.69 to 2.11 Å.", "point_group": "Cs", "atoms_Å": {"B#1": "0.000 0.000 0.000", "O#2": "0.529 -1.207 -0.772", "O#3": "-0.776 1.075 -0.770", "O#4": "-0.615 -0.351 1.390", "Be#5": "0.783 1.671 -0.081", "Be#6": "1.843 -0.159 -0.081"}, "largest_force_left_eV/Å": 0.006}, "electrons_in_r²SCAN": {"net_spin_μB": 0, "least_gap_within_one_spin_at_the_k_point_eV": 4.71, "energies_of_other_net_spins_above_it_unrelaxed_eV": {"2 μB": 4.95}}, "top_of_the_host's_phonon_bands_in_r²SCAN": "1090 cm⁻¹, from the force constants of a perfect cell of 224 sites. Those lack the long-range field of the longest longitudinal optical waves, which may lie higher, or in a gap. Without that field a gap among the optical bands can also close, and a mode in it then isn't listed.", "local_modes": "In r²SCAN none was found about B#1, whose motion is shared among the host's own modes, or only weakly localised.", "light_atoms_in_r²SCAN": [{"atom": "B#1", "neighbours_Å": {"O#2": 1.528, "O#3": 1.534, "O#4": 1.56, "Be#5": 1.847, "Be#6": 1.852}, "principal_axes": [{"axis": "-0.85 -0.53 -0.07", "force_constant_eV/Å²": 31.8, "own_wavenumber_cm⁻¹": 886, "quartiles_cm⁻¹": [610, 1000, 1080]}, {"axis": "-0.53 0.84 0.06", "force_constant_eV/Å²": 24.7, "own_wavenumber_cm⁻¹": 781, "quartiles_cm⁻¹": [470, 840, 980]}, {"axis": "-0.02 -0.08 1.00", "force_constant_eV/Å²": 21.5, "own_wavenumber_cm⁻¹": 729, "quartiles_cm⁻¹": [540, 730, 910]}]}], "own_wavenumber_of_B#1_along_its_stiffest_axis": {"by_method_cm⁻¹": {"r²SCAN": 886, "HSE06": 891, "PBEsol": 847, "RPBE": 857}, "methods'_range_as_%_of_their_mean": 5.1}, "bonds_by_method_Å": {"mean from B#1 to O#2, O#3 and O#4": {"r²SCAN": 1.541, "HSE06": 1.533, "PBEsol": 1.536, "RPBE": 1.542}}, "host_crystal": {"primitive_cell_Å": ["2.6907 0.0000 0.0000", "-1.3454 2.3303 0.0000", "0.0000 0.0000 4.3706"], "supercell_matrices": {"104 sites": [[-1, -4, 0], [-3, 1, 0], [-1, -2, -2]]}}, "run_times": ["r²SCAN relaxation, force constants and local modes, in VASP, in the small cell (104 atoms): 1,331 s on 16 vCPUs (Intel Xeon).", "HSE06 relaxation and displacements, in VASP, in the small cell (104 atoms): 1,806 s on 16 vCPUs (AMD EPYC).", "PBEsol relaxation and displacements, in VASP, in the small cell (104 atoms): 271 s on 16 vCPUs (AMD EPYC).", "RPBE relaxation and displacements, in VASP, in the small cell (104 atoms): 278 s on 16 vCPUs (AMD EPYC).", "r²SCAN single point at another spin, in VASP, in the small cell (104 atoms): 123 s on 16 vCPUs (AMD EPYC)."]}